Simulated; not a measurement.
{"subject": "The ideal tensile strength of the Σ3 (111)[1-10] symmetric tilt boundary of Al3Sc (L12)", "series": ["Tensile strength of grain boundaries in Al3Sc (L12): symmetric tilt about [1-10]", "Tensile strength of grain boundaries in Al3Sc (L12): symmetric tilt about [11-2]", "Tensile strength of grain boundaries in Al3Sc (L12): twist on (111)", "Tensile strength of grain boundaries in Al3Sc (L12): the misorientation of the (111) twin, on other planes through [1-10]", "Tensile strength of the Σ3 (111)[1-10] symmetric tilt boundary in L12 crystals"], "method": "Plane-wave PAW DFT in VASP 6.6.1 (our patched build, which its runs name), at 0 K, without vibrations or spin–orbit coupling. A periodic bicrystal is stretched along its boundaries' normal, with its width held at the bulk's and no shear strain, and its atoms are relaxed at each step. The strength is the highest normal stress on that path. r²SCAN, PBEsol and RPBE each have a path of their own, on their own lattice and with their own random shaking. The cell is too small for a crack or a dislocation to start locally, so this is an ideal strength, far above a real one. The cell has 40 sites, is 5.8 Å across at its narrowest, and has two equivalent boundaries about 12 Å apart. Their starting form was proposed by a search on potentials, relaxed by DFT in our DFT code, and scaled to VASP's lattice. Strains count from that clean cell's height. The steps are of 3% strain, until the stress has fallen by a fifth, or for three steps after its highest. Two more, of 1.5% and 0.75%, then start from the highest point so far. Each step's start is shaken by 0.02 Å, and relaxed without symmetry, by an optimiser of ours, to 0.008 eV/Å, or until its stress is 30% under the highest. So a stress that is marked as not fully relaxed shows only where we stopped, and might have fallen to nothing. No test for saddles follows, and the highest point usually lies slightly past an instability. The perfect crystal is stretched along the same direction, but unshaken and in its smallest cell, so no slip or longer wave can lower its strength. The datasets are Al and Sc_sv, the cutoff is 450 eV, and the Gaussian smearing is 0.15 eV. The bicrystal's mesh is 6×6×1. Stresses are corrected for the basis's own (Pulay) stress, which was found from the bulk's energies, and is +0.0 GPa in r²SCAN. The k-points that are listed for the lattice's runs are counted before the crystal's symmetry reduced them. The paths have no spin. r²SCAN's highest point is also solved from a start with parallel moments on its transition metals, though a rough first run in PBEsol can remove weak ones.", "known_errors": "In our tests, other shaking and a finer k-mesh changed 15 strengths of six boundaries by a median 2%, but one by over 10% (Cu with Bi), and moved Cu's stresses before the peak by up to 9% of its strength, and Al's by about 5%. Merely rerunning an Ir boundary that rearranges changed its strength by up to 12%. Doubling the cell's narrow side lowered the strength of Mo's Σ5 (310) by 11%, and made the Σ3 (111) of Mo and W give way sooner too, but didn't change that of NiAl's Σ5 (310). A second code, our DFT code, with the unstretched cell's height and shear relaxed, gave seven r²SCAN strengths from 5% lower to 0.5% higher. ", "lab_check": "Ideal strengths of grain boundaries have no lab check, as real ones fail from flaws at far lower stresses.", "the_perfect_crystal": {"strain_percent_and_stress_GPa": {"r²SCAN": [[0.0, 0.0], [3.0, 5.3], [6.0, 9.4], [9.0, 12.3], [12.0, 14.2], [15.0, 15.5], [18.0, 16.2], [21.0, 16.4], [21.75, 16.4], [22.5, 16.3], [24.0, 16.1], [27.0, 15.6], [30.0, 15.0]], "PBEsol": [[0.0, 0.0], [3.0, 5.0], [6.0, 9.0], [9.0, 11.8], [12.0, 13.6], [15.0, 15.0], [18.0, 15.9], [21.0, 16.3], [22.5, 16.3], [23.25, 16.3], [24.0, 16.2], [27.0, 16.0], [30.0, 15.6]], "RPBE": [[0.0, 0.0], [3.0, 4.4], [6.0, 7.8], [9.0, 10.1], [12.0, 11.6], [15.0, 12.8], [18.0, 13.5], [21.0, 13.8], [21.75, 13.8], [22.5, 13.8], [24.0, 13.7], [27.0, 13.5], [30.0, 13.1]]}, "strength_GPa": {"r²SCAN": 16.4, "PBEsol": 16.3, "RPBE": 13.8}, "r²SCAN_at_the_highest_stress": {"mean_sideways_stress_GPa": 3.6, "shear_stress_on_the_plane_GPa": 0.0}}, "the_boundary": {"strain_percent_and_stress_GPa": {"r²SCAN": [[0.0, 0.2], [3.0, 5.4], [6.0, 9.2], [9.0, 12.0], [12.0, 13.8], [15.0, 14.5], [16.5, 14.7], [17.25, 11.7], [18.0, 12.1], [21.0, 13.4], [24.0, 12.0]], "PBEsol": [[0.0, 0.0], [3.0, 5.0], [6.0, 8.7], [9.0, 11.4], [12.0, 13.1], [15.0, 14.0], [18.0, 14.7], [19.5, 14.9], [20.25, 12.9], [21.0, 9.3, "not fully relaxed"]], "RPBE": [[0.0, 0.1], [3.0, 4.4], [6.0, 7.7], [9.0, 9.9], [12.0, 11.1], [15.0, 11.8], [18.0, 12.4], [18.75, 10.7], [19.5, 9.4], [21.0, 8.6, "not fully relaxed"]]}, "strength_GPa": {"r²SCAN": 14.7, "PBEsol": 14.9, "RPBE": 12.4}, "r²SCAN_at_the_highest_stress": {"mean_sideways_stress_GPa": 3.5, "shear_stress_on_the_plane_GPa": 0.0}, "r²SCAN_structures": {"most_stretched_bond": {"atoms": "Al–Al", "length_A": {"at_0_percent": 2.85, "at_the_highest_stress": 3.26}, "its_nearer_atom_from_a_boundary_A": 0.0}, "roomiest_hole": {"at_0_percent": {"radius_to_the_nearest_nucleus_A": 2.0, "that_atom's_first_distance_from_a_boundary_A": 5}, "at_the_highest_stress": {"radius_to_the_nearest_nucleus_A": 2.1, "that_atom's_first_distance_from_a_boundary_A": 2}, "at_24_percent": {"radius_to_the_nearest_nucleus_A": 2.6, "that_atom's_first_distance_from_a_boundary_A": 0}}, "largest_sideways_slip_between_neighbours_A": {"at_the_highest_stress": 0.1, "at_24_percent": 0.2}}}, "result": {"strength_GPa": {"r²SCAN": 14.7, "PBEsol": 14.9, "RPBE": 12.4}, "change_from_the_perfect_crystal_percent": {"r²SCAN": -10.2, "PBEsol": -8.8, "RPBE": -10.0}, "agreement": "The methods span 16% of the highest strength. In r²SCAN and RPBE it's weaker than the perfect crystal. In PBEsol it's within 10% of the perfect crystal, which is too close to tell."}, "structure": {"about": "The bicrystal at its highest stress, relaxed in r²SCAN, in Cartesian Å. Its boundaries began near 0.5 and 0.0 of its height.", "cell": [[5.779, 0.0, 0.0], [2.889, 5.005, 0.0], [0.0, 0.0, 27.364]], "atoms": ["Al 2.88 3.30 0.01", "Al 4.30 0.84 0.01", "Al 1.46 0.84 0.01", "Sc 5.77 3.33 -0.01", "Sc -0.01 -0.01 2.86", "Al 7.20 2.50 2.77", "Al 5.77 4.99 2.77", "Al 4.33 2.50 2.76", "Sc 2.89 1.67 5.52", "Al 7.22 4.17 5.49", "Al 5.78 1.67 5.49", "Al 4.33 4.17 5.49", "Al 4.34 0.84 8.20", "Al 1.45 0.84 8.20", "Al 2.89 3.35 8.20", "Sc 5.78 3.35 8.16", "Al 2.90 0.03 10.90", "Al 1.47 2.51 10.90", "Al 4.34 2.51 10.91", "Sc 0.01 0.01 10.85", "Al 5.80 1.71 13.69", "Al 4.38 4.17 13.69", "Al 7.21 4.17 13.69", "Sc 2.90 1.68 13.68", "Sc 0.02 0.01 16.53", "Al 1.47 2.50 16.45", "Al 2.90 0.02 16.45", "Al 4.34 2.51 16.44", "Sc 5.79 3.34 19.20", "Al 1.45 0.84 19.16", "Al 2.90 3.34 19.16", "Al 4.34 0.84 19.16", "Al 4.33 4.17 21.89", "Al 7.22 4.17 21.89", "Al 5.78 1.67 21.89", "Sc 2.89 1.66 21.83", "Al 5.77 4.98 24.58", "Al 7.20 2.50 24.58", "Al 4.33 2.50 24.59", "Sc -0.01 -0.01 24.54"]}, "run_times": ["r²SCAN stresses of the perfect crystal, for its lattice, in VASP (4 atoms): 128 s on 16 vCPUs (Intel Xeon).", "PBEsol stresses of the perfect crystal, for its lattice, in VASP (4 atoms): 77 s on 16 vCPUs (Intel Xeon).", "RPBE stresses of the perfect crystal, for its lattice, in VASP (4 atoms): 90 s on 16 vCPUs (AMD EPYC).", "r²SCAN relaxation in VASP, 11 runs (40 atoms): 438 to 3,806 s each on 32 vCPUs (AMD EPYC, Intel Xeon).", "r²SCAN single point from other starting moments in VASP (40 atoms): 648 s on 32 vCPUs (AMD EPYC).", "PBEsol relaxation in VASP, 10 runs (40 atoms): 189 to 1,364 s each on 32 vCPUs (AMD EPYC, Intel Xeon).", "RPBE relaxation in VASP, 10 runs (40 atoms): 188 to 1,301 s each on 32 vCPUs (AMD EPYC, Intel Xeon).", "r²SCAN relaxation in VASP, 13 runs (4 atoms): 81 to 185 s each on 16 vCPUs (AMD EPYC, Intel Xeon).", "r²SCAN single point from other starting moments in VASP (4 atoms): 264 s on 16 vCPUs (AMD EPYC).", "PBEsol relaxation in VASP, 13 runs (4 atoms): 30 to 68 s each on 16 vCPUs (AMD EPYC, Intel Xeon).", "RPBE relaxation in VASP, 13 runs (4 atoms): 34 to 147 s each on 16 vCPUs (AMD EPYC, Intel Xeon)."]}